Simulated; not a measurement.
{"formula": "BaAl2O4", "space_group": "P2_12_12_1", "property": "spontaneous polarisation and its reversal", "method": {"name": "the symmetry of the structure as r²SCAN relaxed it, within 0.03 Å", "program": "dft", "known_error": "A shallow polar well can be lost in this method, as that of SbSI, a real ferroelectric, was in our tests."}, "notes": ["The remaining notes are on the crystal's structure and ground state.", "The gap in r²SCAN is typically 20 to 30% too narrow, by our tests."], "structure": {"cell": {"a": 5.226, "b": 8.827, "c": 9.04}, "sites": [["Ba", "4a", 0.0042, 0.004, 0.2523], ["Al", "4a", 0.0122, 0.3086, 0.9183], ["Al", "4a", 0.0154, 0.6993, 0.9166], ["O", "4a", 0.0705, 0.5038, 0.9209], ["O", "4a", 0.1416, 0.7634, 0.7482], ["O", "4a", 0.1826, 0.7734, 0.069], ["O", "4a", 0.1855, 0.775, 0.429]], "relaxed_in": "r²SCAN", "starting_structure": "a guess, made by putting other elements into another crystal's structure, and relaxing or resizing it with learned potentials"}, "values": {"spontaneous_polarisation_μC_per_cm2": 0}, "ground_state": {"method": "r²SCAN", "program": "dft", "energy_above_hull_meV_per_atom": 0, "magnetic_order": "none"}, "notes_on_the_results": {"notes": ["The polar starting structure relaxes into one that isn't polar, and so has nothing to reverse.", "The remaining notes are on the crystal's structure and ground state.", "The crystal's relaxation began in space group P2_1 with 28 atoms in the primitive cell, and ended within 0.03 Å of the higher symmetry of space group P2_12_12_1."]}}